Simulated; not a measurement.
{"film": "amorphous In–Zn oxide (In:Zn = 1:2)", "defect": "one H in an oxygen vacancy", "series": "Single H atoms in oxygen vacancies in amorphous In–Zn oxide (In:Zn = 1:2), from site to site", "method": "Plane-wave PAW DFT in our DFT code, at the one k-point (¼, ¼, ¼) and at the film's own fixed lattice. r²SCAN found the structures, with the middle of a smooth cutoff at 330 eV in the searches and then at 540 eV. HSE06, DD-PBE0 and HISS are single points at those structures, at 510 eV. DD-PBE0 has 1/ε∞ = 0.249 of exact exchange, by the film's calculated ε∞, and HISS is a double range-separated hybrid. An even number of electrons was relaxed without spin, and then tested for a lower magnetic state in r²SCAN, but in the hybrids only at saddles with a narrow gap. \"HSE06, relaxed\" is no single point, but has each structure converged again in HSE06. At each charge DFT relaxed starting structures about the site, and for a full shell that stayed there a learned potential proposed more. The lowest form at the site was taken, which needn't be the lowest in the cell. Where hops were searched, it then settled, step by step, into any lower minimum that it reaches with its electrons kept, either over less than 0.2 eV or, if that minimum is no hop away, by a way no higher than its lowest hop. Values are for the settled form unless they say otherwise. Only forms with the H on metal were searched, and a hydroxyl beside trapped electrons may lie lower. Further electrons count as the defect's if a metal within 4.2 Å of the H has a good share of them, so their trap may be a new bond beside it. Some starts at −1 moved metals or an O by 1 to 3 Å to make room for one, and how fast such a form arises is unknown. The learned potential followed up only the first round of those starts, and only where that gave a new or lower form. A hop moves an O or H by over 1.5 Å to another site, or changes what an H is bonded to. It keeps any trapped electrons at every minimum and saddle on its way, and in r²SCAN has a barrier back of at least 0.15 eV. Its barrier is r²SCAN's highest saddle over the start, with no zero-point energy or correction for images. Where it has several, those within 0.1 eV of that one were tested too, and some lower ones, as where its prefactor is large. Its rate adds the waiting time over any of them that lengthens the wait by a quarter or more in some method. An untested one may still be the slowest. A rate is along that one way, and counts no time in any minimum but the start. A hop's end may fall further. A single hop may be undone, so these aren't the activation energies of diffusion. Climbing-image nudged elastic bands (NEBs) ran towards the likeliest neighbouring minima. A saddle was sought at each hump, and any that converged was relaxed down both sides, until saddles, or NEBs with no hump, joined the two ends, or a few rounds had run. The lowest hops found are given, with each sort of end in turn. Rates are from harmonic transition-state theory with quantum modes and no thermal expansion, times Skodje and Truhlar's tunnelling factor for a parabolic barrier. A prefactor is one saddle's rate divided by exp(−barrier/kT), so it includes the zero-point energy, which the barrier leaves out. Every method's rate has r²SCAN's prefactor, in which any other mode within 15 cm⁻¹ of zero counts as 15. The modes are the whole cell's, at the lower cutoff. Structures and charges are r²SCAN's. In, Ga and Zn count as bonded to O within 2.65, 2.35 and 2.5 Å, and to H within 2.45, 2.2 and 2.25. A bond to O is broken or made if it passes that by 0.15 Å on both sides. Coordinates are in Å from the O, the vacant site, the H or the middle of two H.", "film's_making": "The film is modelled by 7 cubic, periodic and stoichiometric cells of 156 atoms, with no surface and no hydrogen of their own. A learned potential cooled each from a melt, at 10 K/ps from 1,900 to 700 K, at no pressure. 1 more of this film's cells was dropped for beginning to crystallise. r²SCAN relaxed the cells to zero pressure, though a cube keeps a shear stress of about 1 GPa, and aged them: it put a vacancy (neutral, and +2) or a proton at each O, or a hydride beside each metal atom, relaxed, undid that and relaxed again, and kept any form that was over 0.04 eV lower with no O–O or metal–metal bond. A wider search can still find lower ones. A sputtered or ALD film isn't made so, and its structure may differ.", "known_errors": "At 34 sites r²SCAN's search was repeated with twice the effort and another seed. Of their 50 lowest barriers, 37 stayed within 0.05 eV. The rest moved by a median of 24%, and three several-fold, mostly as the defect began in another form. At the full cutoff and with opposite finite differences, 12 hops' r²SCAN prefactors moved by 0.08 of a decade (root mean square; 20%), but the harmonic approximation itself wasn't tested. Converged again in cells eight times as large, in r²SCAN at the lower cutoff, 61 barriers moved by 0.10 eV (root mean square; 12% of their mean), and most where the defect rearranges the film widely. Nine more had saddles whose filled level lay over r²SCAN's conduction edge or within 0.3 eV of it, and at least four of those ionised. Even with their electrons kept at the defect, the nine fell by 25% on average (17% in HSE06 at those structures), and two by over 75%. At the same structures, 31 r²SCAN barriers differed in VASP by 0.05 eV (root mean square; 6%). Against the RPA at the same structures, 36 barriers of defects with H were on average 12% lower in r²SCAN, and 7 to 8% in HSE06 and DD-PBE0, while HISS's scattered by 12%. For 24 of bare vacancies, the root mean square difference was 5% in HSE06 and DD-PBE0, 10% in r²SCAN and 14% in HISS.", "lab_check": "We found no measured barrier or rate that is known to be this defect's, so these values are unchecked. Models of films' anneals and transistors' drift that were built on like calculations have missed their tests against measurements.", "cell": {"atoms": "In24 Zn48 O84", "side_Å": 12.61, "film's_density_g/cm³": 6.17}, "site": "cell 6, site 146 (In2Zn2), an O that was chosen at random, apart from its cell's others", "charges": [{"charge": "+1", "start": {"vacant_O_site_in_the_perfect_film": {"its_metals_(and_how_many_O_each_has)": "Zn at 1.95 Å (4 O), Zn at 2.03 Å (4 O), In at 2.12 Å (5 O), In at 2.51 Å (5 O)", "Bader_charge_e": -1.3, "electron's_potential_energy_over_the_mean_at_O_eV": 0.2}, "hydrogen_is": "H on metal", "hydrogen": [{"nearest_O_Å": 2.866, "its_metals": "Zn at 1.68 Å (3 O), In at 1.96 Å (4 O)", "Bader_charge_e": -0.46}]}, "search": "36 relaxations at neighbouring places, 24 NEBs and 30 saddles", "ionising": "It can give electrons to the conduction band, as it becomes a hydroxyl. In r²SCAN the lowest such way found has its top 1.58 eV over the start. That is only an upper bound, and has no rate, since the band lies well over its true edge at this k-point.", "hops": [{"hop": "from H on metal to a hydroxyl", "saddles_on_the_way": 1, "H_moves_Å": [3.07], "film's_change": {"furthest_move": "O by 0.85 Å", "move_over_0.5_Å": "1 O and 1 In", "bonds_broken": "1 In–O"}, "saddle": {"its_unstable_mode_moves_most": "H", "hydrogen": [{"nearest_O_Å": 1.62, "its_metals": "Zn at 1.77 Å (3 O), In at 1.88 Å (3 O)", "Bader_charge_e": -0.11}], "atoms_within_3.5_Å_of_the_moving_H_xyz": "H 0.00 0.00 0.00; O -0.09 1.58 0.36; Zn -0.80 -1.40 -0.74; In 1.82 -0.50 -0.02; O -2.19 -0.95 0.62; O 1.90 0.42 1.87; In -2.15 1.31 1.02; In -0.29 2.38 -1.58; O -1.12 -0.88 -2.60; O -2.38 1.46 -1.20; O 2.30 -0.57 -2.02; In 0.91 2.19 2.45", "imaginary_wavenumber_cm⁻¹": 930}, "end": {"hydrogen_is": "a hydroxyl", "hydrogen": [{"nearest_O_Å": 0.976, "next_O_Å": 1.82, "between_those_O_Å": 2.69, "nearest_O's_metals": "In at 2.13 Å (5 O), In at 2.25 Å (6 O), In at 2.60 Å (6 O)", "Bader_charge_e": 0.59}], "trapped_electrons": {"of_the_highest_filled_level": "In with 3 O has 20% (and gains 0.82 e), Zn with 3 O has 14% (and gains 0.32 e)", "closest_of_those_metals": "In–Zn at 2.60 Å, against 2.99 in the perfect film"}}, "end_over_the_start_eV": {"r²SCAN": -0.33, "HSE06": -0.45, "DD-PBE0": -0.45, "HISS": -0.38, "HSE06, relaxed": -0.45}, "barrier_eV": {"r²SCAN": 1.45, "HSE06": 1.51, "DD-PBE0": 1.52, "HISS": 1.7, "HSE06, relaxed": 1.51}, "barrier's_range_across_methods": {"eV": 0.25, "percent_of_their_mean": 16}, "zero-point_change_eV": -0.05, "rates": {"100 °C": {"prefactor_THz": 97.0, "log10_of_the_rate_per_second": {"r²SCAN": -5.5, "HSE06": -6.4, "DD-PBE0": -6.5, "HISS": -8.9, "HSE06, relaxed": -6.4}, "range_in_decades": 3.4, "H's_rate_over_D's": 2.2}, "250 °C": {"prefactor_THz": 58.0, "log10_of_the_rate_per_second": {"r²SCAN": -0.2, "HSE06": -0.8, "DD-PBE0": -0.9, "HISS": -2.6, "HSE06, relaxed": -0.8}, "range_in_decades": 2.4, "H's_rate_over_D's": 1.7}, "400 °C": {"prefactor_THz": 47.0, "log10_of_the_rate_per_second": {"r²SCAN": 2.9, "HSE06": 2.4, "DD-PBE0": 2.3, "HISS": 1.0, "HSE06, relaxed": 2.4}, "range_in_decades": 1.9, "H's_rate_over_D's": 1.6}}}, {"hop": "from H on metal to a hydroxyl", "saddles_on_the_way": 1, "H_moves_Å": [3.04], "film's_change": {"furthest_move": "In by 0.72 Å", "move_over_0.5_Å": "2 In and 2 O", "bonds_broken": "2 In–O and 1 Zn–O", "bonds_made": "1 In–O and 1 Zn–O"}, "saddle": {"its_unstable_mode_moves_most": "H", "hydrogen": [{"nearest_O_Å": 1.461, "its_metals": "Zn at 1.82 Å (3 O), In at 1.93 Å (4 O)", "Bader_charge_e": -0.02}], "atoms_within_3.5_Å_of_the_moving_H_xyz": "H 0.00 0.00 0.00; O 1.15 0.68 -0.59; Zn -1.72 -0.25 0.54; In 0.51 1.13 1.48; O -2.19 0.35 -1.30; Zn 2.41 -0.84 -0.83; Zn -0.46 -2.86 -0.15; O 1.50 -2.58 -0.39; O -2.23 -2.09 -0.16; In -0.95 1.04 -2.79; O -1.04 2.64 1.51; Zn 1.70 2.34 -1.49; O 2.53 0.24 2.08; Zn -2.18 -1.53 -2.06; O -0.60 -1.11 -3.14", "imaginary_wavenumber_cm⁻¹": 1306}, "end": {"hydrogen_is": "a hydroxyl", "hydrogen": [{"nearest_O_Å": 0.988, "next_O_Å": 1.95, "between_those_O_Å": 2.92, "nearest_O's_metals": "Zn at 2.00 Å (4 O), Zn at 2.05 Å (4 O), In at 2.30 Å (3 O)", "Bader_charge_e": 0.58}], "trapped_electrons": {"of_the_highest_filled_level": "In with 3 O has 21% (and gains 0.80 e), Zn with 3 O has 14% (and gains 0.31 e)", "closest_of_those_metals": "In–Zn at 2.58 Å, against 2.99 in the perfect film"}}, "end_over_the_start_eV": {"r²SCAN": -0.17, "HSE06": -0.29, "DD-PBE0": -0.29, "HISS": -0.22, "HSE06, relaxed": -0.29}, "barrier_eV": {"r²SCAN": 1.46, "HSE06": 1.53, "DD-PBE0": 1.54, "HISS": 1.76, "HSE06, relaxed": 1.53}, "barrier's_range_across_methods": {"eV": 0.3, "percent_of_their_mean": 19}, "zero-point_change_eV": -0.07, "rates": {"100 °C": {"prefactor_THz": 290.0, "log10_of_the_rate_per_second": {"r²SCAN": -5.2, "HSE06": -6.2, "DD-PBE0": -6.3, "HISS": -9.3, "HSE06, relaxed": -6.2}, "range_in_decades": 4.0, "H's_rate_over_D's": 4.0}, "250 °C": {"prefactor_THz": 92.0, "log10_of_the_rate_per_second": {"r²SCAN": -0.1, "HSE06": -0.8, "DD-PBE0": -0.8, "HISS": -3.0, "HSE06, relaxed": -0.8}, "range_in_decades": 2.9, "H's_rate_over_D's": 2.2}, "400 °C": {"prefactor_THz": 62.0, "log10_of_the_rate_per_second": {"r²SCAN": 2.9, "HSE06": 2.3, "DD-PBE0": 2.3, "HISS": 0.6, "HSE06, relaxed": 2.3}, "range_in_decades": 2.2, "H's_rate_over_D's": 1.8}}}, {"hop": "from H on metal to a hydroxyl", "saddles_on_the_way": 1, "H_moves_Å": [3.23], "film's_change": {"furthest_move": "O by 0.68 Å", "move_over_0.5_Å": "1 O and 2 In", "bonds_broken": "1 In–O", "bonds_made": "2 In–O"}, "saddle": {"its_unstable_mode_moves_most": "H", "hydrogen": [{"nearest_O_Å": 1.608, "its_metals": "Zn at 1.92 Å (3 O), In at 2.03 Å (4 O)", "Bader_charge_e": -0.11}], "atoms_within_3.5_Å_of_the_moving_H_xyz": "H 0.00 0.00 0.00; O -0.45 0.17 1.53; Zn -0.88 -0.21 -1.70; In 1.45 1.01 -0.99; O -2.41 0.35 -0.58; In -2.11 -1.02 1.04; O 1.89 1.84 0.86; O -0.07 2.81 -0.70; In 1.44 0.32 2.52; Zn 0.90 -2.78 0.90; O 2.01 -1.58 1.96; In -2.16 2.50 -0.01; O -1.09 -2.79 1.44; O -1.25 -2.04 -2.45; O 3.46 0.13 -0.33", "imaginary_wavenumber_cm⁻¹": 1135}, "end": {"hydrogen_is": "a hydroxyl", "hydrogen": [{"nearest_O_Å": 0.971, "next_O_Å": 2.18, "between_those_O_Å": 3.0, "nearest_O's_metals": "In at 2.26 Å (5 O), In at 2.31 Å (6 O)", "Bader_charge_e": 0.55}], "trapped_electrons": {"of_the_highest_filled_level": "In with 3 O has 21% (and gains 0.73 e), Zn with 3 O has 17% (and gains 0.38 e)", "closest_of_those_metals": "In–Zn at 2.57 Å, against 2.99 in the perfect film"}}, "end_over_the_start_eV": {"r²SCAN": -0.14, "HSE06": -0.22, "DD-PBE0": -0.21, "HISS": -0.09, "HSE06, relaxed": -0.22}, "barrier_eV": {"r²SCAN": 1.73, "HSE06": 1.84, "DD-PBE0": 1.85, "HISS": 2.14, "HSE06, relaxed": 1.84}, "barrier's_range_across_methods": {"eV": 0.41, "percent_of_their_mean": 22}, "zero-point_change_eV": -0.09, "rates": {"100 °C": {"prefactor_THz": 470.0, "log10_of_the_rate_per_second": {"r²SCAN": -8.7, "HSE06": -10.2, "DD-PBE0": -10.3, "HISS": -14.2, "HSE06, relaxed": -10.2}, "range_in_decades": 5.5, "H's_rate_over_D's": 3.1}, "250 °C": {"prefactor_THz": 190.0, "log10_of_the_rate_per_second": {"r²SCAN": -2.4, "HSE06": -3.5, "DD-PBE0": -3.5, "HISS": -6.3, "HSE06, relaxed": -3.4}, "range_in_decades": 3.9, "H's_rate_over_D's": 2.0}, "400 °C": {"prefactor_THz": 130.0, "log10_of_the_rate_per_second": {"r²SCAN": 1.1, "HSE06": 0.3, "DD-PBE0": 0.3, "HISS": -1.9, "HSE06, relaxed": 0.4}, "range_in_decades": 3.0, "H's_rate_over_D's": 1.7}}}]}], "note_on_the_runs": "A run of rough relaxations has up to four, with the time of all and the steps of the longest.", "run_times": ["rough r²SCAN relaxations of a search, in our DFT code, 9 runs (156 atoms): 184 to 301 s each on 8 vCPUs (AMD EPYC).", "rough r²SCAN bands, with their saddles and descents, in our DFT code, 24 runs (156 atoms): 66 to 1,327 s each on 8 vCPUs (AMD EPYC).", "r²SCAN saddle search and single point, in our DFT code, 4 runs (156 atoms): 156 to 279 s each on 8 vCPUs (AMD EPYC).", "single points in HSE06, DD-PBE0, HISS, with the search for lower states, in our DFT code, 2 runs (156 atoms): 38 to 41 s each on one H100.", "HSE06 saddle search and single point, in our DFT code (156 atoms): 29 s on one H100.", "r²SCAN relaxation and single point, in our DFT code, 3 runs (156 atoms): 131 to 149 s each on 8 vCPUs (AMD EPYC).", "single points in HSE06, DD-PBE0, HISS, with the search for lower states, in our DFT code, 4 runs (156 atoms): 1,242 to 3,726 s each on 16 vCPUs (Intel Xeon).", "HSE06 relaxation and single point, in our DFT code, 3 runs (156 atoms): 590 to 886 s each on 16 vCPUs (Intel Xeon).", "the whole cell's rough r²SCAN force constants, by finite differences, in our DFT code, 4 runs (156 atoms): 14,648 to 16,871 s each on 4 vCPUs (Intel Xeon).", "HSE06 saddle search and single point, in our DFT code, 2 runs (156 atoms): 1,350 to 3,853 s each on 16 vCPUs (Intel Xeon)."]}